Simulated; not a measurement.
{"formula": "KBeInF6", "space_group": "P2_1/m", "property": "Bader charges", "method": {"name": "r²SCAN, with Bader's analysis of the density", "program": "our DFT code", "known_error": "In our tests on over 100 crystals, our DFT code's and VASP's mean charges of an element differed by 0.01 e in the median, and by about 0.3 e at most, in perchlorates, where our DFT code's match a calculation with all the electrons."}, "notes": ["Sites are numbered by element in the order of the structure's list, and are given only where an element's atoms differ by 0.05 e or more.", "A Bader charge is not an oxidation state: in a salt it's usually smaller, and in an alloy it also counts how the atoms share the space.", "Our own script averages the atoms' charges, and gives any maximum of the density on a bond between two like atoms of a non-metal or metalloid to those atoms.", "The remaining notes are on the crystal's structure and ground state.", "The gap of a halide in r²SCAN is typically 25 to 35% too narrow, by our tests."], "values": {"mean_charges_e": {"K": 0.91, "Be": 1.78, "In": 2.25, "F": -0.82}, "charges_of_unlike_sites_e": {"F1": -0.85, "F2": -0.87, "F3": -0.84, "F4": -0.77}, "mean_basin_volumes_Å3": {"K": 17.8, "Be": 1.3, "In": 10.5, "F": 13.3}}, "structure": {"cell": {"a": 6.401, "b": 5.564, "c": 6.676, "beta": 112.72}, "sites": [["K", "2e", 0.0611, 0.25, 0.203], ["Be", "2e", 0.764, 0.25, 0.5384], ["In", "2e", 0.3956, 0.25, 0.8235], ["F", "2e", 0.5449, 0.25, 0.5787], ["F", "2e", 0.9756, 0.25, 0.7514], ["F", "4f", 0.2258, 0.5253, 0.5989], ["F", "4f", 0.3274, 0.0024, 0.0403]], "relaxed_in": "r²SCAN", "starting_structure": "a guess, made by putting other elements into another crystal's structure, and relaxing or resizing it with learned potentials"}, "ground_state": {"method": "r²SCAN", "program": "our DFT code", "energy_above_hull_meV_per_atom": 0, "magnetic_order": "none"}, "run_times": {"this_property": ["Our DFT code, r²SCAN single point with Bader charges (18 atoms, 180 k-points): 10 s on 16 vCPUs (Intel Xeon)."]}}